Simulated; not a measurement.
{"reaction": "Ir(acac)(cod) + H2 → IrH2(acac)(cod)", "what": "Oxidative addition in the gas: the metal inserts into the H–H bond of H2.", "abbreviations": {"acac": "acetylacetonate, C5H7O2", "cod": "1,5-cyclooctadiene, C8H12"}, "about": "One reaction of two uncharged molecules in the gas. The first is a precursor for atomic layer or chemical vapour deposition, a fragment of one or the product of its earlier exchanges, and the other a co-reactant, etchant, by-product or radical that it may meet. Such reactions run where doses overlap, and are only analogues of those on a surface. The reaction was listed by rule, so the same pair may react faster in another way, and its molecules may never have been made. Each is taken as a monomer, though some, such as BH3 and many of Al's, dimerise. Formulas show which atoms are joined, and no multiple bonds.", "method": {"program": "PySCF 2.15.1, in Gaussian basis sets with density fitting. Elements beyond Kr have scalar-relativistic core potentials, and lighter ones no relativity.", "search": "The learned potential OrbMol-v2 searched each molecule's shapes, conformers and spins. It sought the path from random guesses with the bonds half made, and by drawing the free molecules together, and followed each saddle down on both sides. Isomers of one complex are taken to interconvert freely.", "structures": "The lowest few forms of each molecule and the lowest path's saddles were relaxed in ωB97X-D3(BJ), in def2-TZVP with def2-SVP on C and H. So were that path's intermediates, and the reactants' complex and the deepest one where the potential binds them by over 34 kJ/mol, in one whole spin. That functional also gave the harmonic vibrations (by finite differences), the dipoles, the Mayer bond orders and the Hirshfeld charges, whose free atoms are spherical, spin-restricted Hartree–Fock ones.", "energies": "Single points on those structures in def2-TZVPD, with no counterpoise correction. ωB97M-V is the main method, and each molecule has the spin that is lowest in it. Open shells are unrestricted, and so is a singlet saddle, pair's complex or molecule with a partly filled d shell, where ωB97X-D3(BJ) finds that lower. Those states were tested for stability only in that functional, from which the others start. The d⁰ molecules of Cr, Ru and Os were tested too, unless a doubt says otherwise, but are taken as open shells only where all four functionals prefer that by 8 kJ/mol or more, since exact exchange favours it. Other singlet molecules are restricted and untested. r²SCAN has no exact exchange, and usually puts barriers too low. Spin–orbit coupling is left out, but for the levels of free O, OH and halogen atoms, which are from separate first-order PBE0 runs in our DFT code.", "thermal_terms": "Ideal gases at 1 bar, of rigid rotors with unscaled harmonic vibrations, each in one conformer. The entropy of modes under about 100 cm⁻¹ is damped by Grimme's formula. All the methods share these terms.", "rates": "Transition-state theory from the free reactants over each saddle, with Eckart's tunnelling. That is in series with their meeting, as hard spheres 5 Å across, and with the products' parting, by detailed balance with such a meeting (or for a single product, with its falling apart at kT/h). They're forward rates, in the limit of high pressure, with any complex in a steady state. An error of 10 kJ/mol changes one eightfold at 300 °C. The shared entropies' error can be tenfold too, and isn't in the spread."}, "known_errors": ["Against measurements on small molecules, ωB97M-V missed three of our five marks. Its reaction enthalpies are off by 7 kJ/mol on average (8%) in 27 cases with no transition metal, which passed, and by 20 (24%) in 14 with one, which missed. Its 16 rates of abstraction are off threefold on average, which passed. Its 12 other rates are off twentyfold, and their changes between like cases by 106%, which missed. The worst are its only two of transition metals: Ti(NMe2)4 with NH3 is ten million times too slow, for no known reason, and Fe(CO)4 with H2, which changes spin, 20,000 times too fast. Its 20 activation energies are off by 7 kJ/mol (42%), which missed. In that order CCSD(T), which lacks that Ti case, is off by 6%, 16%, elevenfold, eightfold and 21%. Four more cases have no calculated rate. Nearly all the rates are of silanes and germanes, and none is of Mo, W, Ru, Rh or Ir, nor of an exchange between centres, a silylation, an addition to an oxo or a transfer of O.", "In 47 random cases with a rate, most of them small, a separate search from other random starts gave one over ten times higher in 1 (2%), by 300,000 times, and over ten times lower in 2.", "DFT refines only the potential's lowest saddle for a stage, unless that fails. "], "molecules": {"Ir(acac)(cod)": {"spin": "singlet", "charges_e": ["Ir +0.20"], "dipole_D": 1.87, "symmetry_number": 2}, "H2": {"spin": "singlet", "reacting_bonds": ["H–H 0.76 Å, order 1.00"], "dipole_D": 0.0, "symmetry_number": 2}, "IrH2(acac)(cod)": {"spin": "singlet", "reacting_bonds": ["Ir–H 1.57 Å, order 0.88", "Ir–H 1.60 Å, order 0.90"], "charges_e": ["Ir +0.21"], "dipole_D": 2.18, "symmetry_number": 1}}, "the_parted_bond_in_the_product": "H–H 2.05 Å, order 0.03", "reaction_enthalpy_at_298_K_kJ_mol": {"ωB97M-V": -5.6, "PW6B95-D3(BJ)": 10.6, "PBE0-D3(BJ)": 0.2, "r²SCAN-D4": -6.2, "range": "16.8 kJ/mol, of values near zero", "signs": "differ"}, "of_which_zero_point_kJ_mol": 22.8, "reaction_entropy_at_298_K_J_mol_K": -114.7, "ωB97M-V_reaction_free_energy_at_1_bar_kJ_mol": {"100 °C": 37.4, "200 °C": 49.5, "300 °C": 61.9, "400 °C": 74.3}, "paths": [{"whole_spin": "singlet", "tries": 160, "path": "The lowest found. A lower one may exist.", "stages": [{"saddle_between": "the reactants' complex and the product, by descents on the potential, whose saddle is like this one", "imaginary_mode_cm-1": "553i", "enthalpy_over_the_free_reactants_at_298_K_kJ_mol": {"ωB97M-V": 50.0, "PW6B95-D3(BJ)": 64.6, "PBE0-D3(BJ)": 47.7, "r²SCAN-D4": 45.1, "range": "19.5 kJ/mol, 38% of their mean size", "signs": "agree"}, "of_which_zero_point_kJ_mol": 12.7, "entropy_at_298_K_J_mol_K": -117.1, "parting": ["H–H 1.06 Å, order 0.45"], "forming": ["Ir–H 1.65 Å, order 0.52", "Ir–H 1.70 Å, order 0.50"], "charge_on_the_first_reactants_atoms_e": -0.01, "structure_Å": "Ir 0.00 0.00 0.00; C -3.64 -2.55 0.47; H -4.70 -2.31 0.66; H -3.56 -3.12 -0.47; H -3.26 -3.20 1.27; C -2.76 -1.32 0.37; O -1.55 -1.55 0.14; C -3.36 -0.05 0.55; H -4.43 -0.03 0.73; C -2.70 1.19 0.55; C -3.51 2.45 0.79; H -3.39 3.12 -0.07; H -3.10 2.97 1.67; H -4.57 2.24 0.95; O -1.46 1.41 0.38; C 1.89 -0.72 -0.71; H 1.84 -0.88 -1.79; C 1.29 -1.70 0.10; H 0.75 -2.50 -0.41; C 1.77 -2.02 1.51; H 2.85 -1.82 1.58; H 1.66 -3.10 1.68; C 0.99 -1.24 2.59; H 1.62 -1.08 3.49; H 0.13 -1.84 2.91; C 0.45 0.07 2.05; H -0.39 0.48 2.62; C 1.24 1.04 1.33; H 0.92 2.08 1.42; C 2.74 0.85 1.09; H 3.25 1.83 1.13; H 3.18 0.26 1.92; C 3.02 0.19 -0.26; H 3.13 0.97 -1.03; H 3.98 -0.37 -0.25; H 0.28 0.89 -1.36; H -0.39 0.12 -1.65"}]}], "rates": {"°C": [100, 200, 300, 400], "log10_rate_constant_cm3_per_molecule_and_s": {"ωB97M-V": [-19.5, -17.9, -16.9, -16.1], "PW6B95-D3(BJ)": [-21.5, -19.5, -18.2, -17.3], "PBE0-D3(BJ)": [-19.1, -17.6, -16.7, -16.0], "r²SCAN-D4": [-18.8, -17.4, -16.4, -15.8], "range": [2.7, 2.1, 1.8, 1.5]}, "ωB97M-V_log10_chance_per_collision": [-10.7, -9.1, -8.1, -7.4], "ωB97M-V_limited_at_300_°C_by": "a saddle", "ωB97M-V_tunnelling_factor_at_the_highest_saddle": [1.2, 1.1, 1.1, 1.1]}, "doubts": ["A single product has to lose its energy in collisions, so at a reactor's low pressure the rate can be far lower, or the product may fall apart in another way."], "run_times": ["search over shapes, conformers and spins, with the learned potential OrbMol-v2, 2 runs (35 to 37 atoms): 185 to 308 s each on 16 vCPUs (AMD EPYC).", "ωB97X-D3(BJ) relaxations and vibrations, and single points in four functionals, in PySCF, 2 runs (35 to 37 atoms): 5,852 to 6,619 s each on 16 vCPUs (AMD EPYC).", "search over shapes, conformers and spins, with the learned potential OrbMol-v2 (2 atoms): 12 s on 4 vCPUs (Intel Xeon).", "ωB97X-D3(BJ) relaxations and vibrations, and single points in four functionals, in PySCF (2 atoms): 8 s on 4 vCPUs (AMD EPYC).", "search for a reaction's path, with the learned potential OrbMol-v2, 2 runs (37 atoms): 1,819 to 1,920 s each on 16 vCPUs (AMD EPYC).", "ωB97X-D3(BJ) saddle search and vibrations, and single points in four functionals, in PySCF (37 atoms): 6,554 s on 16 vCPUs (AMD EPYC)."]}